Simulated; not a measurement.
{"property": "nucleation of a metal on a surface: a small cluster, flat against heaped", "metal": "Ir", "atoms": 2, "substrate": "bare monoclinic HfO₂(-111)", "series": ["Ir clusters on bare monoclinic HfO₂(-111), by the number of atoms", "Clusters of 2 atoms on bare monoclinic HfO₂(-111), by the metal", "Clusters of 2 Ir atoms, by the substrate"], "slab": "The slab was cut from the bulk crystal, with 3 trilayers, of which the lowest is held. Its back is bare and relaxed. Its cell has 108 atoms.", "method": "Plane-wave PAW DFT, with a dipole correction, a 2×2 k-mesh and 0.03 eV of Gaussian smearing, from which the energies are extrapolated to none. r²SCAN+rVV10 (cutoff 570 eV) chose the structures. PBEsol (510 eV) and rev-vdW-DF2 (510 eV) relaxed those again wherever they give a value, with no wider search. All are on r²SCAN+rVV10's lattice. HSE06+D3(BJ) (510 eV) gives single points on r²SCAN+rVV10's structures. In the DFT code each final energy had a search for lower electronic states with collinear spins, which doesn't try every magnetic order. There is no spin–orbit, zero-point or thermal term, and no vibrations were calculated. The free atom is in each method's lowest state, which needn't be the real atom's.", "search": "The learned potentials PET-MAD-S v1.6.0 and PET-OMat-S v1.0.0 (with D3) and a third one relaxed 350 random, grown and altered starts, and any that split or came within 4.3 Å of its periodic image was dropped. r²SCAN+rVV10 at 450 eV on a 1×1 k-mesh shifted off Γ began to relax 19 of their low structures, and went on with 10, of which 3 had the full settings. A potential also chose some of the relaxations' steps, but every structure here ends on DFT's own forces (at most 0.06 eV/Å, or 0.08 in the other relaxed methods). In rev-vdW-DF2 the lone adatom is a lower one, at another site or spin than the one that is printed, from a separate search for its diffusion in the same cell. The clusters had no such search, so that is left out of the agreement on the binding's sign.", "definitions": "A cluster is heaped if an atom sits on top of others, or stands over 1.2 Å above one and clearly further from the slab, so an upright one counts. Any other is called flat, and can be tilted, puckered or even three-dimensional. Either may be a saddle. One under which a bond of the slab has parted counts apart, as reacted. Reactions, alloying and defects weren't searched for. But for their difference, the energies are of the lower of flat and heaped, and a positive binding is a gain.", "known_errors": "This method missed our own marks against measurements. In r²SCAN+rVV10, dimers' binding on metals had a median error of 47% (0.09 eV; always guessing the measured median gives 34%), too strong in 6 of 14, with the right sign in 10 of 11 changes over 0.1 eV. Lone atoms' binding, nearly all on metals, had a median error of 26% (0.53 eV; always guessing the measured median gives 15%), too strong in 21 of 26, with the right sign in 48 of 62 changes over 0.1 eV. Whether the flat cluster of six is the lower gave the observed wetting in 50 of 59 pairs, and wrongly said 'wets' in 9 and 'does not wet' in 0, while guessing that metals alone are wetted gets 50. No nitride, silica or passivated face was among these. A search of twice the effort from another seed, on 25 random pairs of this sort, ended over 0.1 eV lower for 8 of 129 structures and as much higher for 1 (by at most 1.2 eV, or 11% of that one's binding against free atoms). It found 6 forms that the first hadn't, and missed 3. With a denser mesh (and a metal one layer thicker) or a wider sheet, the binding per atom of 12 clusters of four against free atoms moved by at most 0.09 eV (2%). Heaped less flat moved by at most 0.11 eV (10% of its mean size), but for one case whose new search missed the lowest heap, by 2.0 eV.", "doubts": ["Some of these results are doubtful; see the notes after them."], "energies_eV": {"binding per atom, against lone adatoms": {"r²SCAN+rVV10": 1.22, "PBEsol": 1.33, "rev-vdW-DF2": 1.24, "HSE06+D3(BJ)": 1.1}, "binding of the last atom, against a lone adatom": {"r²SCAN+rVV10": 2.44, "PBEsol": 2.66, "rev-vdW-DF2": 2.47, "HSE06+D3(BJ)": 2.2}, "energy per atom over the bulk metal": {"r²SCAN+rVV10": 3.36, "PBEsol": 3.53, "rev-vdW-DF2": 3.35}, "binding per atom, against free atoms": {"r²SCAN+rVV10": 4.22, "PBEsol": 4.84, "rev-vdW-DF2": 4.36, "HSE06+D3(BJ)": 3.83}}, "agreement_on_the_sign": {"binding per atom, against lone adatoms": "all 3 methods agree"}, "forms_not_found": {"heaped": "Of the heaped structures that r²SCAN+rVV10 followed, 5 became flat and 2 reacted with the surface."}, "reacted_over_the_lowest_intact_in_r²SCAN+rVV10_eV": -0.13, "structures_in_r²SCAN+rVV10": {"surface_cell_ang": [[11.87, 0.0], [-4.94, 11.03]], "flat": {"shape": "a line", "raised_atoms": 0, "distances_between_neighbours_ang": [2.34], "each_atom's_nearest_in_the_slab_ang": ["O 2.05, O 2.18", "O 2.07"], "heights_over_the_clean_slab's_highest_atom_but_H_ang": [0.61, 0.95], "largest_move_of_a_slab_atom_but_H_ang": 0.37, "bader_charge_e": -0.1, "atoms'_Hirshfeld_moments_muB": [1.2, 0.6], "moment_of_the_cell_muB": 2.0, "highest_filled_and_lowest_empty_level_on_the_mesh_from_the_vacuum_eV": [-5.37, -4.18], "binding_within_the_cluster_lifted_off_and_frozen_eV": 3.86, "binding_of_that_frozen_cluster_to_the_slab_eV": 4.58, "distance_to_its_periodic_image_ang": 10.0, "atoms_from_its_middle_ang": ["Ir -0.85 0.78 -0.17", "Ir 0.85 -0.78 0.17"], "nearest_slab_atoms_ang": ["O -1.22 2.73 -0.71", "O 1.85 -1.97 -1.19", "O -1.38 0.51 -2.27", "Hf -0.17 -1.37 -2.15", "Hf 0.04 2.10 -2.34", "Hf 2.91 0.18 -1.60", "Hf -3.35 -0.15 -1.93", "O 1.84 2.11 -1.30", "O 1.10 0.18 -2.91", "O -2.10 -1.88 -1.85"]}, "reacted": {"shape": "a line", "distances_between_neighbours_ang": [2.24], "each_atom's_nearest_in_the_slab_ang": ["O 1.83", "O 1.99"], "heights_over_the_clean_slab's_highest_atom_but_H_ang": [1.11, 0.46], "slab_bonds_parted": {"Hf–O": 2}, "largest_move_of_a_slab_atom_but_H_ang": 2.88, "bader_charge_e": -0.21, "atoms'_Hirshfeld_moments_muB": [0.0, 0.0], "moment_of_the_cell_muB": 0.0, "highest_filled_and_lowest_empty_level_on_the_mesh_from_the_vacuum_eV": [-5.58, -4.3], "distance_to_its_periodic_image_ang": 9.9, "atoms_from_its_middle_ang": ["Ir -1.01 0.36 0.32", "Ir 1.01 -0.36 -0.32"], "nearest_slab_atoms_ang": ["O -2.77 0.69 -0.04", "O 2.54 0.84 -0.74", "O 2.38 -1.69 -1.81", "Hf 0.85 1.88 -1.68", "Hf 0.30 -2.41 -1.87", "Hf -2.37 0.30 -2.03", "Hf 3.54 -0.01 -2.32", "O 1.81 0.95 -3.23"]}}, "states_in_HSE06+D3(BJ)": {"flat": {"moment_of_the_cell_muB": 2.0, "highest_filled_and_lowest_empty_level_on_the_mesh_from_the_vacuum_eV": [-5.78, -3.62]}, "clean slab": {"band_edges_from_the_vacuum_on_a_2x2_mesh_through_Gamma_eV": [-7.52, -1.91]}}, "lone_adatom": {"binding_against_the_free_atom_eV": {"r²SCAN+rVV10": 3.0, "PBEsol": 3.51, "rev-vdW-DF2": 3.12, "HSE06+D3(BJ)": 2.73}, "in_r²SCAN+rVV10": {"each_atom's_nearest_in_the_slab_ang": ["O 1.99, O 2.19"], "heights_over_the_clean_slab's_highest_atom_but_H_ang": [0.43], "largest_move_of_a_slab_atom_but_H_ang": 0.43, "bader_charge_e": -0.08, "atoms'_Hirshfeld_moments_muB": [0.7], "moment_of_the_cell_muB": 1.0, "highest_filled_and_lowest_empty_level_on_the_mesh_from_the_vacuum_eV": [-5.19, -3.68]}}, "free_atom's_unpaired_electrons": {"r²SCAN+rVV10": 3.0, "PBEsol": 3.0, "rev-vdW-DF2": 3.0, "HSE06+D3(BJ)": 3.0}, "bulk_metal_cohesive_energy_eV": {"r²SCAN+rVV10": 7.58, "PBEsol": 8.38, "rev-vdW-DF2": 7.71}, "clean_slab_in_r²SCAN+rVV10": {"band_edges_from_the_vacuum_on_a_2x2_mesh_through_Gamma_eV": [-6.84, -2.35]}, "notes_on_the_results": {"doubts": ["With 1 and 2 Ir a reacted structure lies lower in r²SCAN+rVV10, so the intact ones that the energies use are only metastable."]}, "run_times": ["relaxations with a learned potential, and not DFT, 5 runs (109 to 110 atoms): 1 to 13 s each on one shared H100.", "search for a cluster's structures on the learned potential PET-MAD-S v1.6.0, 2 runs (109 to 110 atoms): 362 to 1,003 s each on 8 vCPUs (AMD EPYC).", "search for a cluster's structures on the learned potential PET-OMat-S v1.0.0, 2 runs (109 to 110 atoms): 183 to 736 s each on 8 vCPUs (AMD EPYC, Intel Xeon).", "r²SCAN+rVV10 points of a first look at a cluster, in the DFT code, 15 runs (109 to 110 atoms): 380 to 850 s each on 8 vCPUs (AMD EPYC, Intel Xeon).", "r²SCAN+rVV10 points of a first look at a cluster (first steps chosen on PET-MAD-S v1.6.0, corrected to them), in the DFT code, 8 runs (109 to 110 atoms): 380 to 934 s each on 8 vCPUs (AMD EPYC).", "r²SCAN+rVV10 points of a first look at a cluster (first steps chosen on PET-OMat-S v1.0.0, corrected to them), in the DFT code, 8 runs (109 to 110 atoms): 408 to 1,199 s each on 8 vCPUs (AMD EPYC).", "r²SCAN+rVV10 points that relax a cluster, in the DFT code, 7 runs (109 to 110 atoms): 96 to 674 s each on 8 vCPUs (AMD EPYC, Intel Xeon).", "r²SCAN+rVV10 points that relax a cluster (first steps chosen on PET-OMat-S v1.0.0, corrected to them), in the DFT code, 3 runs (110 atoms): 293 to 3,354 s each on 8 vCPUs (AMD EPYC, Intel Xeon).", "r²SCAN+rVV10 points that relax a cluster (first steps chosen on PET-MAD-S v1.6.0, corrected to them), in the DFT code, 5 runs (109 to 110 atoms): 619 to 2,107 s each on 8 vCPUs (AMD EPYC, Intel Xeon).", "r²SCAN+rVV10 points that relax a cluster, with the search for lower states (first steps chosen on PET-MAD-S v1.6.0, corrected to them), in the DFT code, 2 runs (109 to 110 atoms): 608 to 699 s each on 16 vCPUs (AMD EPYC).", "r²SCAN+rVV10 points that relax a cluster, with the search for lower states, in the DFT code, 4 runs (109 to 110 atoms): 704 to 2,072 s each on 16 vCPUs (AMD EPYC, Intel Xeon).", "PBEsol points that relax a cluster, with the search for lower states (first steps chosen on PET-MAD-S v1.6.0, corrected to them), in the DFT code (110 atoms): 546 s on 16 vCPUs (Intel Xeon).", "rev-vdW-DF2 points that relax a cluster, with the search for lower states (first steps chosen on PET-MAD-S v1.6.0, corrected to them), in the DFT code (110 atoms): 810 s on 16 vCPUs (Intel Xeon).", "HSE06+D3(BJ) single point of a cluster on its slab, with the search for lower states, in the DFT code, 2 runs (109 to 110 atoms): 89 to 150 s each on one H200.", "r²SCAN+rVV10 single points of a cluster lifted off its slab, with the search for lower states, in the DFT code (2 atoms): 107 s on 8 vCPUs (AMD EPYC).", "r²SCAN+rVV10 relaxation of a clean slab (108 atoms): 353 s on 16 vCPUs (AMD EPYC).", "test of whether clusters break a slab's bonds, on the learned potential PET-MAD-S v1.6.0 (112 atoms): 438 s on 4 vCPUs (AMD EPYC).", "test of whether clusters break a slab's bonds, on the learned potential PET-OMat-S v1.0.0 (112 atoms): 240 s on 4 vCPUs (AMD EPYC).", "drawing of a cluster's random starts, 14 runs (109 to 114 atoms): 2 to 3 s each on 4 vCPUs (AMD EPYC, Intel Xeon).", "PBEsol relaxation of a clean slab, 2 runs (108 atoms): 50 to 159 s each on 16 vCPUs (AMD EPYC).", "PBEsol points that relax a cluster, with the search for lower states, in the DFT code (109 atoms): 695 s on 16 vCPUs (Intel Xeon).", "rev-vdW-DF2 relaxation of a clean slab, 2 runs (108 atoms): 60 to 187 s each on 16 vCPUs (AMD EPYC).", "rev-vdW-DF2 points that relax a cluster, with the search for lower states, in the DFT code (109 atoms): 226 s on 16 vCPUs (AMD EPYC).", "r²SCAN+rVV10 single point of a clean slab, with the search for lower states, in the DFT code (108 atoms): 292 s on 16 vCPUs (AMD EPYC).", "r²SCAN+rVV10 states of a free atom in the DFT code (1 atoms): 242 s on 8 vCPUs (AMD EPYC).", "r²SCAN+rVV10 relaxation of a bulk metal in the DFT code (1 atoms): 12 s on 8 vCPUs (AMD EPYC).", "r²SCAN+rVV10 single point of a clean slab, for its band edges, in the DFT code (108 atoms): 10 s on one H200.", "PBEsol single point of a clean slab, with the search for lower states, in the DFT code (108 atoms): 125 s on 16 vCPUs (AMD EPYC).", "PBEsol states of a free atom in the DFT code (1 atoms): 33 s on 8 vCPUs (AMD EPYC).", "PBEsol relaxation of a bulk metal in the DFT code (1 atoms): 8 s on 8 vCPUs (AMD EPYC).", "rev-vdW-DF2 single point of a clean slab, with the search for lower states, in the DFT code (108 atoms): 132 s on 16 vCPUs (AMD EPYC).", "rev-vdW-DF2 states of a free atom in the DFT code (1 atoms): 81 s on 8 vCPUs (AMD EPYC).", "rev-vdW-DF2 relaxation of a bulk metal in the DFT code (1 atoms): 10 s on 8 vCPUs (AMD EPYC).", "HSE06+D3(BJ) single point of a clean slab, with the search for lower states, in the DFT code (108 atoms): 84 s on one H200.", "HSE06+D3(BJ) states of a free atom in the DFT code (1 atoms): 86 s on 8 vCPUs (AMD EPYC).", "HSE06+D3(BJ) single point of a clean slab, for its band edges, in the DFT code (108 atoms): 15 s on one H200."]}